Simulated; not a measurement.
{"property": "nucleation of a metal on a surface: a small cluster, flat against heaped", "metal": "Co", "atoms": 3, "substrate": "bare wurtzite ZnO(10-10)", "series": ["Co clusters on bare wurtzite ZnO(10-10), by the number of atoms", "Clusters of 3 atoms on bare wurtzite ZnO(10-10), by the metal", "Clusters of 3 Co atoms, by the substrate"], "slab": "The slab was cut from the bulk crystal, with 4 bilayers, of which the lowest 2 are held. Its back is bare and relaxed. Its cell has 128 atoms.", "method": "Plane-wave PAW DFT, with a dipole correction, a 2×2 k-mesh shifted off Γ and 0.03 eV of Gaussian smearing, from which the energies are extrapolated to none. r²SCAN+rVV10 (cutoff 570 eV) chose the structures. PBEsol (510 eV) and rev-vdW-DF2 (510 eV) relaxed those again wherever they give a value, with no wider search. All are on r²SCAN+rVV10's lattice. In the DFT code each final energy had a search for lower electronic states with collinear spins, which doesn't try every magnetic order. There is no spin–orbit, zero-point or thermal term, and no vibrations were calculated. The free atom is in each method's lowest state, which needn't be the real atom's.", "search": "The learned potentials PET-MAD-S v1.6.0 and PET-OMat-S v1.0.0 (with D3) and a third one relaxed 370 random, grown and altered starts, and any that split or came within 4.3 Å of its periodic image was dropped. r²SCAN+rVV10 at 450 eV on a 1×1 k-mesh shifted off Γ began to relax 18 of their low structures, and went on with 9, of which 5 had the full settings. A potential also chose some of the relaxations' steps, but every structure here ends on DFT's own forces (at most 0.06 eV/Å, or 0.08 in the other relaxed methods). In PBEsol and rev-vdW-DF2 the lone adatom is a lower one, at another site or spin than the one that is printed, from a separate search for its diffusion in the same cell. The clusters had no such search, so that is left out of the agreement on the binding's sign.", "definitions": "A cluster is heaped if an atom sits on top of others, or stands over 1.2 Å above one and clearly further from the slab, so an upright one counts. Any other is called flat, and can be tilted, puckered or even three-dimensional. Either may be a saddle. One under which a bond of the slab has parted counts apart, as reacted. Reactions, alloying and defects weren't searched for. But for their difference, the energies are of the lower of flat and heaped, and a positive binding is a gain.", "known_errors": "This method missed our own marks against measurements. In r²SCAN+rVV10, dimers' binding on metals had a median error of 47% (0.09 eV; always guessing the measured median gives 34%), too strong in 6 of 14, with the right sign in 10 of 11 changes over 0.1 eV. Lone atoms' binding, nearly all on metals, had a median error of 26% (0.53 eV; always guessing the measured median gives 15%), too strong in 21 of 26, with the right sign in 48 of 62 changes over 0.1 eV. Whether the flat cluster of six is the lower gave the observed wetting in 50 of 59 pairs, and wrongly said 'wets' in 9 and 'does not wet' in 0, while guessing that metals alone are wetted gets 50. No nitride, silica or passivated face was among these. A search of twice the effort from another seed, on 25 random pairs of this sort, ended over 0.1 eV lower for 8 of 129 structures and as much higher for 1 (by at most 1.2 eV, or 11% of that one's binding against free atoms). It found 6 forms that the first hadn't, and missed 3. With a denser mesh (and a metal one layer thicker) or a wider sheet, the binding per atom of 12 clusters of four against free atoms moved by at most 0.09 eV (2%). Heaped less flat moved by at most 0.11 eV (10% of its mean size), but for one case whose new search missed the lowest heap, by 2.0 eV.", "doubts": ["Some of these results are doubtful; see the notes after them."], "energies_eV": {"heaped less flat, for the whole cluster (positive if flat is lower)": {"r²SCAN+rVV10": 0.95, "PBEsol": 1.1}, "binding per atom, against lone adatoms": {"r²SCAN+rVV10": 0.59, "PBEsol": 0.7, "rev-vdW-DF2": 0.74}, "binding of the last atom, against a lone adatom": {"r²SCAN+rVV10": 0.91, "PBEsol": 1.3, "rev-vdW-DF2": 1.17}, "energy per atom over the bulk metal": {"r²SCAN+rVV10": 1.83, "PBEsol": 2.08, "rev-vdW-DF2": 1.85}, "binding per atom, against free atoms": {"r²SCAN+rVV10": 3.07, "PBEsol": 3.74, "rev-vdW-DF2": 3.32}}, "agreement_on_the_sign": {"heaped less flat, for the whole cluster (positive if flat is lower)": "all 2 methods agree"}, "changes_of_form": ["In rev-vdW-DF2 the heaped cluster became flat."], "reacted_over_the_lowest_intact_in_r²SCAN+rVV10_eV": -0.52, "structures_in_r²SCAN+rVV10": {"surface_cell_ang": [[12.9, 0.0], [0.0, 10.39]], "flat": {"shape": "planar", "raised_atoms": 0, "distances_between_neighbours_ang": [2.24, 2.26, 2.37], "each_atom's_nearest_in_the_slab_ang": ["O 1.88", "O 1.88", "Zn 2.59, Zn 2.59"], "heights_over_the_clean_slab's_highest_atom_but_H_ang": [1.44, 1.42, 2.16], "largest_move_of_a_slab_atom_but_H_ang": 0.48, "bader_charge_e": 0.61, "atoms'_Hirshfeld_moments_muB": [1.8, 1.7, 1.8], "moment_of_the_cell_muB": 5.0, "highest_filled_and_lowest_empty_level_on_the_mesh_from_the_vacuum_eV": [-4.11, -3.82], "binding_within_the_cluster_lifted_off_and_frozen_eV": 4.39, "binding_of_that_frozen_cluster_to_the_slab_eV": 4.81, "distance_to_its_periodic_image_ang": 8.7, "atoms_from_its_middle_ang": ["Co 1.19 -0.58 -0.23", "Co -1.17 -0.60 -0.25", "Co -0.02 1.18 0.48"], "nearest_slab_atoms_ang": ["O 1.61 -1.75 -1.64", "O -1.67 -1.74 -1.66", "Zn 1.53 1.53 -1.56", "Zn -1.57 1.51 -1.57", "Zn -0.02 -1.00 -2.63", "Zn 3.26 -1.05 -2.53", "O -0.01 0.91 -2.75", "Zn -3.32 -1.05 -2.53"]}, "heaped": {"shape": "planar", "raised_atoms": 1, "distances_between_neighbours_ang": [2.16, 2.2, 2.66], "each_atom's_nearest_in_the_slab_ang": ["Zn 3.70", "O 1.90", "O 1.91"], "heights_over_the_clean_slab's_highest_atom_but_H_ang": [3.17, 1.76, 1.51], "largest_move_of_a_slab_atom_but_H_ang": 0.25, "bader_charge_e": 0.77, "atoms'_Hirshfeld_moments_muB": [2.1, 2.0, 2.0], "moment_of_the_cell_muB": 7.0, "highest_filled_and_lowest_empty_level_on_the_mesh_from_the_vacuum_eV": [-3.62, -3.53], "binding_within_the_cluster_lifted_off_and_frozen_eV": 4.18, "binding_of_that_frozen_cluster_to_the_slab_eV": 4.07, "distance_to_its_periodic_image_ang": 7.7, "atoms_from_its_middle_ang": ["Co -0.50 -0.10 1.03", "Co 0.19 1.37 -0.39", "Co 0.31 -1.28 -0.64"], "nearest_slab_atoms_ang": ["O 0.38 2.35 -2.01", "O 0.39 -2.60 -2.01", "Zn 0.41 0.38 -2.53", "Zn -1.31 -2.13 -3.05", "Zn 2.09 -2.13 -3.04", "O -1.28 -0.18 -3.25", "O 2.09 -0.18 -3.23", "Zn -1.21 3.06 -2.97"]}, "reacted": {"shape": "a line", "distances_between_neighbours_ang": [2.19, 2.36], "each_atom's_nearest_in_the_slab_ang": ["O 1.86", "O 1.81", "O 1.82, O 1.82"], "heights_over_the_clean_slab's_highest_atom_but_H_ang": [1.29, 1.0, 1.2], "slab_bonds_parted": {"O–Zn": 3}, "largest_move_of_a_slab_atom_but_H_ang": 2.72, "bader_charge_e": 1.15, "atoms'_Hirshfeld_moments_muB": [1.9, 1.3, 1.9], "moment_of_the_cell_muB": 5.0, "highest_filled_and_lowest_empty_level_on_the_mesh_from_the_vacuum_eV": [-4.72, -4.18], "distance_to_its_periodic_image_ang": 8.8, "atoms_from_its_middle_ang": ["Co -2.06 -0.82 0.13", "Co -0.11 0.13 -0.16", "Co 2.18 0.69 0.03"], "nearest_slab_atoms_ang": ["O 0.69 1.62 0.48", "O 3.22 -0.42 -0.97", "O -3.39 -0.50 -1.12", "Zn 1.19 0.21 -2.19", "Zn -0.25 -2.07 -1.16", "Zn -1.63 0.24 -2.08", "Zn -3.34 -2.41 -1.54", "Zn 2.96 2.87 -1.39", "Zn -0.07 2.75 -1.03", "O 1.42 2.16 -2.31", "O -1.68 -3.06 -2.18", "O -1.77 2.19 -2.10", "Zn 4.75 0.25 -1.99", "Zn 2.96 -2.23 -1.42"]}}, "lone_adatom": {"binding_against_the_free_atom_eV": {"r²SCAN+rVV10": 2.48, "PBEsol": 3.03, "rev-vdW-DF2": 2.58}, "in_r²SCAN+rVV10": {"each_atom's_nearest_in_the_slab_ang": ["O 1.87"], "heights_over_the_clean_slab's_highest_atom_but_H_ang": [1.47], "largest_move_of_a_slab_atom_but_H_ang": 0.5, "bader_charge_e": 0.37, "atoms'_Hirshfeld_moments_muB": [2.7], "moment_of_the_cell_muB": 3.0, "highest_filled_and_lowest_empty_level_on_the_mesh_from_the_vacuum_eV": [-5.15, -4.02]}}, "free_atom's_unpaired_electrons": {"r²SCAN+rVV10": 3.0, "PBEsol": 3.0, "rev-vdW-DF2": 3.0, "HSE06+D3(BJ)": 3.0}, "bulk_metal_cohesive_energy_eV": {"r²SCAN+rVV10": 4.89, "PBEsol": 5.82, "rev-vdW-DF2": 5.17}, "fcc_Co_over_the_hcp_that_is_the_reference_eV": {"r²SCAN+rVV10": -0.04, "PBEsol": 0.02, "rev-vdW-DF2": 0.02}, "clean_slab_in_r²SCAN+rVV10": {"band_edges_from_the_vacuum_on_a_2x2_mesh_through_Gamma_eV": [-5.91, -4.65]}, "other_runs": "Those of the lone adatom, the clean slab and the other references are in this pair's record of two atoms, and each smaller cluster's in its own.", "notes_on_the_results": {"doubts": ["With 2 and 3 Co a reacted structure lies lower in r²SCAN+rVV10, so the intact ones that the energies use are only metastable."]}, "run_times": ["relaxations with a learned potential, and not DFT, 4 runs (131 atoms): 1 to 6 s each on one shared H100.", "search for a cluster's structures on the learned potential PET-MAD-S v1.6.0 (131 atoms): 858 s on 8 vCPUs (AMD EPYC).", "search for a cluster's structures on the learned potential PET-OMat-S v1.0.0 (131 atoms): 742 s on 8 vCPUs (AMD EPYC).", "r²SCAN+rVV10 points of a first look at a cluster, in the DFT code, 10 runs (131 atoms): 406 to 1,486 s each on 8 vCPUs (AMD EPYC, AMD EPYC 9755, Intel Xeon).", "r²SCAN+rVV10 points of a first look at a cluster (first steps chosen on PET-OMat-S v1.0.0, corrected to them), in the DFT code, 4 runs (131 atoms): 450 to 919 s each on 8 vCPUs (AMD EPYC, AMD EPYC 9755, Intel Xeon).", "r²SCAN+rVV10 points of a first look at a cluster (first steps chosen on PET-MAD-S v1.6.0, corrected to them), in the DFT code, 4 runs (131 atoms): 307 to 653 s each on 8 vCPUs (AMD EPYC, Intel Xeon).", "r²SCAN+rVV10 points that relax a cluster (first steps chosen on PET-OMat-S v1.0.0, corrected to them), in the DFT code, 3 runs (131 atoms): 317 to 1,783 s each on 8 vCPUs (AMD EPYC, Intel Xeon).", "r²SCAN+rVV10 points that relax a cluster (first steps chosen on PET-MAD-S v1.6.0, corrected to them), in the DFT code, 3 runs (131 atoms): 368 to 1,513 s each on 8 vCPUs (Intel Xeon).", "r²SCAN+rVV10 points that relax a cluster, in the DFT code, 3 runs (131 atoms): 344 to 1,024 s each on 8 vCPUs (AMD EPYC, AMD EPYC 9755, Intel Xeon).", "r²SCAN+rVV10 points that relax a cluster, with the search for lower states (first steps chosen on PET-OMat-S v1.0.0, corrected to them), in the DFT code (131 atoms): 4,680 s on 16 vCPUs (Intel Xeon).", "r²SCAN+rVV10 points that relax a cluster, with the search for lower states (first steps chosen on PET-MAD-S v1.6.0, corrected to them), in the DFT code, 2 runs (131 atoms): 3,354 to 7,335 s each on 16 vCPUs (AMD EPYC 9755, Intel Xeon).", "r²SCAN+rVV10 points that relax a cluster, with the search for lower states, in the DFT code, 3 runs (131 atoms): 2,872 to 4,314 s each on 16 vCPUs (AMD EPYC, Intel Xeon 6975P-C).", "PBEsol points that relax a cluster, with the search for lower states (first steps chosen on PET-OMat-S v1.0.0, corrected to them), in the DFT code (131 atoms): 1,055 s on 16 vCPUs (AMD EPYC 9755).", "rev-vdW-DF2 points that relax a cluster, with the search for lower states (first steps chosen on PET-OMat-S v1.0.0, corrected to them), in the DFT code (131 atoms): 1,050 s on 16 vCPUs (Intel Xeon 6975P-C).", "r²SCAN+rVV10 single points of a cluster lifted off its slab, with the search for lower states, in the DFT code, 2 runs (3 atoms): 540 to 817 s each on 8 vCPUs (AMD EPYC 9755).", "PBEsol points that relax a cluster, with the search for lower states, in the DFT code (131 atoms): 751 s on 16 vCPUs (AMD EPYC).", "rev-vdW-DF2 points that relax a cluster, with the search for lower states, in the DFT code (131 atoms): 3,152 s on 16 vCPUs (AMD EPYC)."]}